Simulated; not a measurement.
{"formula": "Ac3CmZr4O14", "space_group": "R-3m", "property": "orbital make-up of the electronic states", "method": {"name": "r²SCAN, with Löwdin's projections of the states", "program": "our DFT code", "known_error": "In our tests on 61 crystals, our DFT code and VASP agreed within 0.05 eV on a centre and 1 point on a share nine times in ten, but another choice of orbitals often changes a share by 10 to 60% of itself, and typically moves a centre by 0.1 eV, or by 0.3 for an early metal's d and 0.7 for a metal's p."}, "notes": ["Our DFT code projects the states on free atoms' orbitals, made orthogonal by Löwdin's method, and our own script averages over energy, so counts and shares are approximate.", "A shell's centre is the mean energy of the middle 80% of its filled states, over all its element's atoms, and its marks are the means around their 10% and 90% points. Its count includes its share of the bonds, so a formally empty shell has one too.", "What a shell has below the lowest energy that is counted, as in the 2s bands of N, O and F, is left out, so its count can be short.", "Energies are from the valence-band top, and states are counted down to −12 eV. A shell may have gaps between its marks, so its centre is a mean and needn't be a level. Weight in a distant band can pull a mark far out, and the centre too.", "In reality the 5f states of Cm are much changed by spin–orbit coupling and by correlation, which are left out, so their figures are only a rough guide.", "The shares of the highest filled and the lowest empty state are means over any states that are degenerate with them. Those within 0.3 eV can differ, since a flatter band nearby can outweigh that state.", "The rest of the states lies in shells that aren't named, such as most elements' outer s, or in no orbital, as between the atoms. At the lowest empty state it is so large that the named shells are a poor description. Most metals' empty p shells aren't projected on, so their neighbours' counts and shares take in part of that weight.", "The d shells of Ac and Cm are wide enough to take in part of the neighbours' states, so their weight in the filled states can be too high.", "The f shell of Ac is empty in the free atom, so its count is mixed in from other states, and its weight in the filled states depends much on the projection.", "The remaining notes are on the crystal's structure and ground state.", "Nearly all the compounds of Cm from which the hull is built are copies of like elements' compounds, so a missing competing phase is likelier than usual.", "The gap in r²SCAN is typically 20 to 30% too narrow, by our tests.", "With spin–orbit coupling a gap in r²SCAN is usually too narrow, so it needn't be nearer the real one than the gap without.", "r²SCAN can choose the wrong magnetic order, or give one to a crystal that really has none."], "caution": "The crystal's structure or ground state is in some doubt; see the notes after the results.", "structure": {"cell": {"a": 7.728, "c": 18.924}, "sites": [["Ac", "9d", 0.5, 0, 0.5], ["Cm", "3a", 0, 0, 0], ["Zr", "3b", 0, 0, 0.5], ["Zr", "9e", 0.5, 0, 0], ["O", "6c", 0, 0, 0.1191], ["O", "18h", 0.1358, 0.8642, 0.4429], ["O", "18h", 0.1371, 0.8629, 0.6921]], "relaxed_in": "r²SCAN", "starting_structure": "a guess, made by putting other elements into another crystal's structure, with its cell estimated from like compounds, by learned potentials and a fit to DFT's volumes"}, "values": {"filled_shells": {"Ac 6d": {"electrons_per_atom": 1.0, "centre_eV": -2.93, "lower_mark_eV": -4.0, "upper_mark_eV": -1.4}, "Ac 5f": {"electrons_per_atom": 0.4, "centre_eV": -2.24, "lower_mark_eV": -3.8, "upper_mark_eV": -1.0}, "Cm 6d": {"electrons_per_atom": 1.1, "centre_eV": -2.85, "lower_mark_eV": -3.9, "upper_mark_eV": -1.5}, "Cm 5f": {"electrons_per_atom": 7.1, "centre_eV": -1.12, "lower_mark_eV": -2.3, "upper_mark_eV": -0.4}, "Zr 4d": {"electrons_per_atom": 1.7, "centre_eV": -3.26, "lower_mark_eV": -4.1, "upper_mark_eV": -1.8}, "O 2p": {"electrons_per_atom": 4.8, "centre_eV": -2.3, "lower_mark_eV": -3.8, "upper_mark_eV": -1.0}}, "shares_within_0.3_eV_of_the_valence_band_top_percent": {"Cm 5f": 53, "O 2p": 41, "Ac 6d": 1, "Ac 5f": 1, "Zr 4d": 1, "the rest": 3}, "shares_within_0.3_eV_of_the_conduction_band_bottom_percent": {"Cm 5f": 74, "Zr 4d": 12, "Ac 6d": 6, "O 2p": 3, "Ac 5f": 1, "the rest": 4}, "shares_of_the_highest_filled_state_percent": {"Cm 5f": 48, "O 2p": 46, "Ac 6d": 1, "Ac 5f": 1, "Zr 4d": 1, "the rest": 3}, "shares_of_the_lowest_empty_state_percent": {"Zr 4d": 42, "O 2p": 10, "Ac 6d": 2, "Cm 6d": 1, "the rest": 45}, "other_spins_edge_below_the_valence_band_top_eV": 0.71, "other_spins_edge_above_the_conduction_band_bottom_eV": 0.1, "top_and_bottom_have_opposite_spins": false}, "ground_state": {"method": "r²SCAN", "program": "our DFT code", "energy_above_hull_meV_per_atom": 2, "magnetic_order": "ferromagnetic", "kind_of_order_is_decided_in_this_method": false}, "notes_on_the_results": {"notes": ["The remaining notes are on the crystal's structure and ground state.", "The magnetic order is undecided, since the lowest states are too close to rank with confidence. The spins lie 7.7 Å or more apart and hardly couple, so they would be paramagnetic at all but the lowest temperatures.", "The gap depends on the order: in r²SCAN and on the same k-points, another state, with opposed spins and no net moment, has a gap that is 0.06 eV wider."]}, "run_times": {"this_property": ["Our DFT code, r²SCAN single point with density of states (22 atoms, 4×4×4 k-mesh, 9×9×9 k-mesh for the density of states, spin-polarised): 76 s on 16 vCPUs (Intel Xeon)."]}}